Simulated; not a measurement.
{"reaction": "HfCpCl3 + Si(CH3)(OSiH3)3 → Hf(CH3)Cl3 + Si(OSiH3)3(cyclo[CHCHCHCHCH])", "site": "Si(CH3)(OSiH3)3 stands for a methyl. The surface is a low-k SiOCH.", "what": "Exchange. It breaks Hf–C and Si–C, and makes Hf–C and Si–C.", "abbreviations": {"Cp": "cyclopentadienyl, C5H5"}, "about": "In area-selective deposition, unwanted growth often starts at a few sites or flaws of the surface that should stay bare. This is one first reaction at such a site, of a precursor, a fragment of one, an inhibitor, a co-reactant or a by-product. The second reactant is a small molecule that stands for one site of a surface, and its other groups only cap the bonds that would go on into the solid. It's free in the gas, so it lacks the solid's stiffness, crowding and neighbouring sites, and a cap that bends round and binds can set a value or a trend. Each molecule is taken as a monomer, though some dimerise, as many of Al's do. The entropies and rates are those of two free molecules, so they don't give a chance of sticking to a surface. The reaction was listed by rule, so the same pair may react faster in another way, and its molecules may never have been made. A complex may be held by a cap, and needn't be the lowest. Formulas show which atoms were joined at the start, and no multiple bonds.", "method": {"program": "PySCF 2.15.1, in Gaussian basis sets with density fitting. Elements beyond Kr have scalar-relativistic core potentials, and lighter ones no relativity.", "search": "The learned potential OrbMol-v2 searched each molecule's shapes, conformers and spins. It sought the path from random guesses with the bonds half made, and by drawing the free molecules together, and followed each saddle down on both sides. Isomers of one complex are taken to interconvert freely.", "structures": "The lowest few forms of each molecule and the lowest path's saddles were relaxed in ωB97X-D3(BJ), in def2-TZVP with def2-SVP on C and H. So were that path's intermediates, and the reactants' complex and the deepest one where the potential binds them by over 34 kJ/mol, in one whole spin. That functional also gave the harmonic vibrations (by finite differences), the dipoles, the Mayer bond orders and the Hirshfeld charges, whose free atoms are spherical, spin-restricted Hartree–Fock ones.", "energies": "Single points on those structures in def2-TZVPD, with no counterpoise correction. ωB97M-V is the main method, and each molecule has the spin that is lowest in it. Open shells are unrestricted, and so is a singlet saddle, pair's complex or molecule with a partly filled d shell, where ωB97X-D3(BJ) finds that lower. Those states were tested for stability only in that functional, from which the others start. The d⁰ molecules of Cr, Ru and Os were tested too, unless a doubt says otherwise, but are taken as open shells only where all four functionals prefer that by 8 kJ/mol or more, since exact exchange favours it. Other singlet molecules are restricted and untested. r²SCAN has no exact exchange, and usually puts barriers too low. Spin–orbit coupling is left out, but for the levels of free O, OH and halogen atoms, which are from separate first-order PBE0 runs in our DFT code.", "thermal_terms": "Ideal gases at 1 bar, of rigid rotors with unscaled harmonic vibrations, each in one conformer. The entropy of modes under about 100 cm⁻¹ is damped by Grimme's formula. All the methods share these terms.", "rates": "Transition-state theory from the free reactants over each saddle, with Eckart's tunnelling. That is in series with their meeting, as hard spheres 5 Å across, and with the products' parting, by detailed balance with such a meeting (or for a single product, with its falling apart at kT/h). They're forward rates, in the limit of high pressure, with any complex in a steady state. An error of 10 kJ/mol changes one eightfold at 300 °C. The shared entropies' error can be tenfold too, and isn't in the spread."}, "known_errors": ["Against measurements on small molecules, ωB97M-V missed three of our five marks. Its reaction enthalpies are off by 7 kJ/mol on average (8%) in 27 cases with no transition metal, which passed, and by 20 (24%) in 14 with one, which missed. Its 16 rates of abstraction are off threefold on average, which passed. Its 12 other rates are off twentyfold, and their changes between like cases by 106%, which missed. The worst are its only two of transition metals: Ti(NMe2)4 with NH3 is ten million times too slow, for no known reason, and Fe(CO)4 with H2, which changes spin, 20,000 times too fast. Its 20 activation energies are off by 7 kJ/mol (42%), which missed. In that order CCSD(T), which lacks that Ti case, is off by 6%, 16%, elevenfold, eightfold and 21%. Four more cases have no calculated rate. Nearly all the rates are of silanes and germanes, and none is of Mo, W, Ru, Rh or Ir, nor of an exchange between centres, a silylation, an addition to an oxo or a transfer of O.", "In 47 random cases with a rate, most of them small, a separate search from other random starts gave one over ten times higher in 1 (2%), by 300,000 times, and over ten times lower in 2.", "DFT refines only the potential's lowest saddle for a stage, unless that fails. ", "No site's model was checked against a measurement on a surface. So a small difference between two sites may be chance."], "molecules": {"HfCpCl3": {"spin": "singlet", "reacting_bonds": ["Hf–C 2.47 Å, order 0.37; summed over that group's 5 donor atoms, 1.82"], "charges_e": ["Hf +0.56"], "dipole_D": 4.32, "symmetry_number": 1}, "Si(CH3)(OSiH3)3": {"spin": "singlet", "reacting_bonds": ["Si–C 1.84 Å, order 1.22"], "charges_e": ["Si +0.57"], "dipole_D": 0.15, "symmetry_number": 3}, "Hf(CH3)Cl3": {"spin": "singlet", "reacting_bonds": ["Hf–C 2.17 Å, order 1.10"], "charges_e": ["Hf +0.68"], "dipole_D": 1.23, "symmetry_number": 3}, "Si(OSiH3)3(cyclo[CHCHCHCHCH])": {"spin": "singlet", "reacting_bonds": ["Si–C 1.87 Å, order 0.98"], "charges_e": ["Si +0.56"], "dipole_D": 0.71, "symmetry_number": 1}}, "reaction_enthalpy_at_298_K_kJ_mol": {"ωB97M-V": 182.3, "PW6B95-D3(BJ)": 189.4, "PBE0-D3(BJ)": 178.6, "r²SCAN-D4": 173.1, "range": "16.3 kJ/mol, 9% of their mean size", "signs": "agree"}, "of_which_zero_point_kJ_mol": -8.7, "reaction_entropy_at_298_K_J_mol_K": 8.8, "ωB97M-V_reaction_free_energy_at_1_bar_kJ_mol": {"100 °C": 179.1, "200 °C": 178.3, "300 °C": 177.4, "400 °C": 176.5}, "paths": [{"whole_spin": "singlet", "tries": 300, "path": "The lowest found. A lower one may exist.", "stages": [{"imaginary_mode_cm-1": "146i", "enthalpy_over_the_free_reactants_at_298_K_kJ_mol": {"ωB97M-V": 223.9, "PW6B95-D3(BJ)": 214.4, "PBE0-D3(BJ)": 220.6, "r²SCAN-D4": 222.1, "range": "9.5 kJ/mol, 4% of their mean size", "signs": "agree"}, "of_which_zero_point_kJ_mol": 3.0, "entropy_at_298_K_J_mol_K": -242.0, "parting": ["Hf–C 2.52 Å, order 0.49; summed over that group's 5 donor atoms, 0.65", "Si–C 1.93 Å, order 1.03"], "forming": ["Hf–C 2.54 Å, order 0.32", "Si–C 2.47 Å, order 0.34"], "other_bonds_between_the_two": ["Hf–O 2.20 Å, order 0.42", "C–Si 2.54 Å, order 0.26"], "charge_on_the_first_reactants_atoms_e": -0.06, "structure_Å": "Hf 0.00 0.00 0.00; C -3.15 -0.61 -2.17; H -3.67 -1.39 -2.73; C -3.79 0.30 -1.27; H -4.81 0.19 -0.89; C -2.90 1.29 -0.94; H -3.07 2.12 -0.24; C -1.65 1.03 -1.60; H -0.87 1.78 -1.77; C -1.84 -0.12 -2.43; H -1.14 -0.47 -3.18; Cl 1.27 -1.13 1.65; Cl -0.48 1.85 1.38; Cl 1.70 0.74 -1.43; C -2.07 -1.37 0.53; H -3.07 -1.73 0.78; H -2.21 -0.28 0.65; H -1.41 -1.78 1.31; Si -1.68 -2.29 -1.12; O -0.01 -1.93 -1.06; Si 1.19 -2.60 -2.05; H 0.94 -4.06 -2.12; H 2.48 -2.32 -1.38; H 1.12 -1.98 -3.39; O -2.06 -3.73 -0.41; Si -2.26 -5.23 -1.06; H -2.66 -6.14 0.04; H -3.33 -5.22 -2.09; H -1.00 -5.72 -1.67; O -1.65 -2.88 -2.68; Si -2.15 -3.19 -4.20; H -1.64 -2.13 -5.11; H -3.64 -3.21 -4.27; H -1.62 -4.50 -4.62"}], "lowest_complexes_found": [{"what": "the products' complex", "enthalpy_over_the_free_reactants_at_298_K_kJ_mol": {"ωB97M-V": 125.7, "PW6B95-D3(BJ)": 132.0, "PBE0-D3(BJ)": 134.8, "r²SCAN-D4": 136.4, "range": "10.7 kJ/mol, 8% of their mean size", "signs": "agree"}, "entropy_at_298_K_J_mol_K": -211.7, "parting": ["Hf–C 4.44 Å, order 0.00", "Si–C 3.40 Å, order 0.03"], "forming": ["Hf–C 2.24 Å, order 1.07", "Si–C 1.86 Å, order 1.01"], "other_bonds_between_the_two": ["Hf–O 2.34 Å, order 0.28", "Hf–O 2.41 Å, order 0.25"], "charge_on_the_first_reactants_atoms_e": -0.03}]}], "rates": {"°C": [100, 200, 300, 400], "log10_rate_constant_cm3_per_molecule_and_s": {"ωB97M-V": [-50.3, -43.4, -38.9, -35.7], "PW6B95-D3(BJ)": [-49.0, -42.4, -38.0, -34.9], "PBE0-D3(BJ)": [-49.9, -43.1, -38.6, -35.4], "r²SCAN-D4": [-50.1, -43.3, -38.7, -35.5], "range": [1.3, 1.0, 0.9, 0.8]}, "ωB97M-V_log10_chance_per_collision": [-40.6, -33.8, -29.3, -26.1], "ωB97M-V_limited_at_300_°C_by": "a saddle", "ωB97M-V_tunnelling_factor_at_the_highest_saddle": [1.0, 1.0, 1.0, 1.0]}, "doubts": ["Some of these results are doubtful; see the notes after them."], "notes_on_the_results": {"doubts": ["The highest saddle is also held by another of the model's groups (Hf–O 2.20 Å, order 0.42). Unless that is a neighbouring group of the site itself, a surface may not offer it, so the saddle may lie too low.", "On the potential the singlet saddle's descent towards the products stops in a strained form, about 30 kJ/mol over them. The way between the two wasn't sought, so the barrier may be higher."]}, "run_times": ["search over shapes, conformers and spins, with the learned potential OrbMol-v2, 3 runs (8 to 20 atoms): 17 to 109 s each on 4 vCPUs (AMD EPYC, Intel Xeon).", "ωB97X-D3(BJ) relaxations and vibrations, and single points in four functionals, in PySCF, 2 runs (8 to 14 atoms): 173 to 1,043 s each on 8 vCPUs (AMD EPYC).", "ωB97X-D3(BJ) relaxations and vibrations, and single points in four functionals, in PySCF, 2 runs (20 to 26 atoms): 697 to 2,479 s each on 16 vCPUs (AMD EPYC).", "search over shapes, conformers and spins, with the learned potential OrbMol-v2 (26 atoms): 172 s on 16 vCPUs (AMD EPYC).", "search for a reaction's path, with the learned potential OrbMol-v2, 2 runs (34 atoms): 2,822 to 4,417 s each on 16 vCPUs (AMD EPYC).", "ωB97X-D3(BJ) saddle search and vibrations, and single points in four functionals, in PySCF (34 atoms): 8,289 s on 32 vCPUs (AMD EPYC).", "ωB97X-D3(BJ) relaxation of a complex, its vibrations, and single points in four functionals, in PySCF (34 atoms): 11,853 s on 32 vCPUs (AMD EPYC)."]}